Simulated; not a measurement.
{"material": "Fm-3m Ag(111) on Fm-3m Mg₂Sn(111)", "family": "metals on semiconductors and insulators", "design": {"substrate": "Mg2Sn", "film": "Ag", "fit": 1}, "method": "One abrupt interface between two stoichiometric slabs in vacuum, at 0 K, with the film strained to the substrate. Indices are on the axes of each space group's standard setting. Each crystal was relaxed beforehand in r²SCAN+rVV10 in VASP. The learned potential PET-MAD ranked its faces and endings, and with D3 chose the arrangement, and but for magnetic metals and some other magnets set the film's thinning and inner displacements and each slab's far face, which DFT holds as they are. r²SCAN+rVV10 in our DFT code (PAW, 480 eV, dipole correction) relaxed up to 6 Å on each side of the interface, and the same atoms of each slab alone, for up to three pairs of endings. The values are those of the pair with the highest work of separation less the cost of its two cuts, which is the potential's less what the bare slabs gain in DFT. Band edges are those of the unstrained bulk crystals in HSE06, plus any spin–orbit shift from r²SCAN in VASP, lined up by the atoms' potentials in each slab's middle, and followed to the interface along any field there.", "check_against_measurements": {"summary": "The barriers were compared with published measurements on 249 pairs, whatever face was measured and with a pair's two barriers related by its measured gap, and were 0.45 eV off for electrons and 0.53 for holes (root mean square), with the largest misses on wide gaps. Their differences between two substrates under one metal beat predicting none, though for electrons only narrowly without the gaps of over 5 eV, but those between two metals on one substrate didn't: they were 0.44 eV off against 0.38, though 70% of those measured at 0.2 eV or more had the right sign. The works were compared with those of 62 pairs, mostly from liquid drops on ceramics or glass and then raised by 28% (the median by which the solid metals' calculated surface energies exceed their liquids' measured surface tensions), and were 0.76 J/m² too high on average, most of all on nitrides, SiC and diamond, and their differences were worse than predicting none (1.04 against 0.54 J/m²). The dipole is unchecked. Where two metals' barriers were calculated to differ by 0.65 eV or more, the measured difference was typically a third of that, so a ranking of metals is the calculation's, and may not hold in real contacts. The 25 electron barriers that were calculated at 0.6 eV or less, with 1.5 eV or more for holes, were 0.5 eV too low on average. About a fifth of the library was added after this comparison: most of its magnets, ordered alloys and semimetals, every crystal of over 24 atoms, and those with Pr, Nd or a noble gas. Eleven electron barriers with those metals, seven of them Cr's, were then 0.77 eV off, or 0.43 without Cr on BN, which was 2.2 eV too low. Three more were stopped unfinished.", "properties": {"electron barrier": {"bar": "missed, with an error in a change of substrate of 0.63 eV, against a bar of 0.40 and 1.31 for predicting no change", "least_change_taken_as_resolved": "0.65 eV"}, "hole barrier": {"bar": "missed, with an error in a change of substrate of 0.80 eV, against a bar of 0.40 and 1.71 for predicting no change", "least_change_taken_as_resolved": "0.8 eV"}}, "failed": {"a barrier's change between two metals on one substrate": "an error of 0.44 eV, against a bar of 0.40 and 0.38 for predicting no change", "work of separation": "an error in a change of 1.04 J/m², against a bar of 0.45 and 0.54 for predicting no change"}}, "warnings": ["Nothing tests how far the two crystals would react in time, or whether this interface could be grown. Other faces, endings or oxygen contents can give very different values."], "caution": "Some of these results are doubtful; see the notes after them.", "substrate": {"formula": "Mg2Sn", "space_group": "Fm-3m", "lattice_lengths_A": [6.737, 6.737, 6.737], "face": "(111)", "cells_in_the_ending": 1, "outer_planes_before_relaxing": "Mg, Sn at 1.0 Å, Mg at 1.9 Å", "on_the_relaxed_bare_face": "each element's outermost atom lies at a depth of 0.0 Å for Mg and 0.6 Å for Sn", "hse06_gap_eV": 0.04, "r2scan_rvv10_gap_without_spin_orbit_coupling_eV": 0.2, "spin_orbit_coupling_included": true, "bare_ionisation_energy_eV": 3.21, "bare_electron_affinity_eV": 3.17}, "film": {"formula": "Ag", "space_group": "Fm-3m", "lattice_lengths_A": [4.083, 4.083, 4.083], "face": "(111)", "cells_in_the_ending": 1, "outer_planes_before_relaxing": "Ag, Ag at 2.4 Å", "note": "The lattice lengths are the unstrained crystal's, and the bare levels the strained film's.", "bare_work_function_eV": 4.74}, "fit": "3 cells of Ag(111) on 1 of Mg₂Sn(111), with [11-2] along [10-1], in 19.7 Å² and 33 atoms; the film is strained by −4.7% and −4.7% in the plane and +3.9% along its normal", "values": {"electron_barrier_eV": 0.05, "hole_barrier_eV": -0.01, "work_of_separation_J_per_m2": 1.33, "shortest_distance_across_A": 2.72, "interface_dipole_eV": 1.52}, "standard_errors": {}, "definitions": {"electron_barrier_eV": "The substrate's conduction edge less the Fermi level.", "hole_barrier_eV": "The Fermi level less the substrate's valence edge.", "work_of_separation_J_per_m2": "The energy to part the interface into two relaxed slabs, with the film still strained.", "shortest_distance_across_A": "The shortest distance between an atom of the substrate and one of the film.", "interface_dipole_eV": "How far joining raises the film's levels against the substrate's, from where a common vacuum level puts them."}, "search": ["the learned potential PET-MAD, with D3's dispersion, relaxed 32 placings, and has a work of separation of 1.33 J/m² for this one", "Mg₂Sn ends, before relaxing and in one cell of its face, in Mg, Sn at 1.0 Å, Mg at 1.9 Å"], "other_endings": [], "bonding": "shortest distance across 2.72 Å (Ag–Mg, the film's atom first); contacts within 1.17 times their covalent radii and 0.7 Å of both atoms' shortest: Ag–Mg 20.4 per nm² at 2.72–3.05 Å, Ag–Sn 5.1 per nm² at 2.95 Å", "structure": {"cell_A": [[4.764, 0.0, 0.0], [-2.382, 4.126, 0.0], [0.0, 0.0, 48.0]], "symbols": "Mg Sn Mg Mg Sn Mg Mg Sn Mg Mg Sn Mg Mg Sn Mg Mg Sn Mg Ag Ag Ag Ag Ag Ag Ag Ag Ag Ag Ag Ag Ag Ag Ag", "substrate_atoms": 18, "positions_from_the_learned_potential_A": [[-2.38, 4.13, 7.39], [2.38, 1.37, 8.04], [0.0, 2.75, 9.13], [2.39, 1.37, 11.02], [0.0, 2.75, 12.02], [0.0, 0.0, 12.99], [0.0, 2.75, 14.94], [0.0, 0.0, 15.91], [2.38, 1.38, 16.88], [0.0, 0.0, 18.83], [2.38, 1.38, 19.8], [0.0, 2.75, 20.77], [2.38, 1.38, 22.72], [-0.0, 2.75, 23.69], [2.38, 4.12, 24.65], [0.01, 2.68, 26.6], [2.39, 4.04, 27.57], [2.4, 1.28, 28.5], [1.65, 3.79, 40.61], [0.06, 1.04, 38.14], [3.24, 1.04, 35.7], [1.65, 3.8, 33.27], [0.02, 1.03, 30.32], [1.65, 1.04, 40.61], [2.44, 2.41, 38.14], [0.85, 2.42, 35.7], [1.63, 1.04, 33.27], [2.4, 2.42, 30.94], [-0.73, 2.41, 40.61], [0.06, 3.79, 38.14], [-1.53, 3.79, 35.7], [-0.73, 2.4, 33.26], [0.02, 3.78, 30.87]], "relaxed_positions_A": [[-2.38, 4.13, 7.39], [2.38, 1.37, 8.04], [0.0, 2.75, 9.13], [2.39, 1.37, 11.02], [0.0, 2.75, 12.02], [0.0, 0.0, 12.99], [0.0, 2.75, 14.94], [0.0, 0.0, 15.91], [2.38, 1.38, 16.88], [0.0, 0.0, 18.83], [2.38, 1.38, 19.8], [0.0, 2.75, 20.77], [2.38, 1.38, 22.72], [0.0, 2.75, 23.69], [2.38, 4.13, 24.65], [0.0, 2.68, 26.62], [2.39, 4.03, 27.61], [2.39, 1.27, 28.48], [1.66, 3.82, 40.61], [0.08, 1.07, 38.14], [3.25, 1.07, 35.7], [1.65, 3.81, 33.27], [0.02, 1.01, 30.35], [1.66, 1.07, 40.61], [2.46, 2.45, 38.14], [0.87, 2.45, 35.7], [1.62, 1.05, 33.28], [2.4, 2.4, 30.95], [-0.72, 2.45, 40.61], [0.08, 3.82, 38.14], [-1.51, 3.82, 35.7], [-0.72, 2.41, 33.26], [0.02, 3.78, 30.88]], "largest_force_eV_per_A": 0.021}, "notes_on_the_results": {"known_limit": "Against measurements of liquid metals on crystals with a gap, this method's works of separation did worse than predicting no change. They are those of ideal, clean faces, and can be many times the measured ones, above all on diamond, SiC and nitrides. Our DFT code often warns that a k-mesh, which is shifted off Γ, lacks the crystal's symmetry. For 107 bulk crystals with that warning, the HSE06 gaps were within 0.1 eV of VASP's. Its effect on the slabs is untested. ", "warnings": ["r²SCAN all but closes Mg₂Sn's gap, so its edges are less sure.", "A negative barrier's size isn't reliable, since the edges were corrected after the charge had settled, and the k-mesh misses the band's extremum. It means that there is little or no barrier, and that the other is about the gap."]}, "run_times": ["structure search with the learned potential PET-MAD and D3 (33 atoms): 60 s on 16 vCPUs (AMD EPYC).", "r²SCAN+rVV10 potentials and edges of a bulk crystal in our DFT code (3 atoms): 4 s on 16 vCPUs (AMD EPYC).", "HSE06 band edges of a bulk crystal in our DFT code (3 atoms): 6 s on 16 vCPUs (AMD EPYC).", "r²SCAN+rVV10 relaxation of a slab in our DFT code, 3 runs (15 to 33 atoms): 20 to 91 s each on 16 vCPUs (AMD EPYC, Intel Xeon).", "r²SCAN+rVV10 single point of a slab in our DFT code, 3 runs (15 to 33 atoms): 13 to 99 s each on 16 vCPUs (AMD EPYC)."]}